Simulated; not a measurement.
{"material": "P-4m2 CdZnTe₂(100) [zincblende (110)] on F-43m GaN(110)", "family": "junctions of semiconductors and insulators", "design": {"substrate": "GaN F-43m", "film": "CdZnTe2", "fit": 1}, "method": "One abrupt interface between two stoichiometric slabs in vacuum, at 0 K, with the film strained to the substrate. Indices are on the axes of each space group's standard setting. Each crystal was relaxed beforehand in r²SCAN+rVV10 in VASP. The learned potential PET-MAD ranked its faces and endings, and with D3 chose the arrangement, and but for magnetic metals and some other magnets set the film's thinning and inner displacements and each slab's far face, which DFT holds as they are. r²SCAN+rVV10 in our DFT code (PAW, 480 eV, dipole correction) relaxed up to 6 Å on each side of the interface, and the same atoms of each slab alone, for up to three pairs of endings. The values are those of the pair with the highest work of separation less the cost of its two cuts, which is the potential's less what the bare slabs gain in DFT. Band edges are those of the unstrained bulk crystals in HSE06, plus any spin–orbit shift from r²SCAN in VASP, lined up by the atoms' potentials in each slab's middle, and followed to the interface along any field there.", "check_against_measurements": {"summary": "The valence offsets were compared with published measurements on 103 pairs, whatever face was measured, and the conduction offsets on 40, many of them derived from measured gaps. They were 0.91 and 0.93 eV off (root mean square). Half of the valence offsets were within 0.38 eV, but 19 missed by over 1 eV, and the worst by 3.9 eV. Sorted afterwards, those with a face that is said to be made neutral by a partly filled plane, or with a warning of a field, did no better than predicting no change, and those with a gap of over 6 eV were about 1.2 eV off. The work and the dipole are unchecked. About a fifth of the library was added after this comparison: most of its magnets, ordered alloys and semimetals, every crystal of over 24 atoms, and those with Pr, Nd or a noble gas.", "properties": {"valence offset": {"bar": "missed, with a mean error in a change of 0.92 eV, against a bar of 0.35 and 1.76 for predicting no change", "least_change_taken_as_resolved": "0.95 eV"}, "conduction offset": {"bar": "missed, with a mean error in a change of 0.70 eV, against a bar of 0.35 and 1.42 for predicting no change", "least_change_taken_as_resolved": "0.95 eV"}}}, "known_limit": "Our DFT code often warns that a k-mesh, which is shifted off Γ, lacks the crystal's symmetry. For 107 bulk crystals with that warning, the HSE06 gaps were within 0.1 eV of VASP's. Its effect on the slabs is untested.", "warnings": ["Under this face, CdZnTe₂'s ordered cell has planes with unlike shares of Cd and Zn, where a random alloy's are alike. So its bare levels and the values belong to this ordering and ending, and needn't be the alloy's.", "CdZnTe₂ is a small ordered cell, which stands for a crystal whose mixed atoms are usually disordered. Its gap and band edges may differ from a random one's by a few tenths of an eV.", "Nothing tests how far the two crystals would react in time, or whether this interface could be grown. Other faces, endings or oxygen contents can give very different values."], "substrate": {"formula": "GaN", "space_group": "F-43m", "lattice_lengths_A": [4.497, 4.497, 4.497], "face": "(110)", "cells_in_the_ending": 1, "outer_planes_before_relaxing": "GaN, GaN at 1.6 Å", "on_the_relaxed_bare_face": "each element's outermost atom lies at a depth of 0.0 Å for N and 0.2 Å for Ga", "hse06_gap_eV": 3.0, "r2scan_rvv10_gap_without_spin_orbit_coupling_eV": 2.14, "spin_orbit_coupling_included": true, "bare_ionisation_energy_eV": 6.67, "bare_electron_affinity_eV": 3.66}, "film": {"formula": "CdZnTe2", "space_group": "P-4m2", "lattice_lengths_A": [4.431, 4.431, 6.381], "face": "(100)", "cells_in_the_ending": 1, "outer_planes_before_relaxing": "ZnTe, CdTe at 2.2 Å", "on_the_relaxed_bare_face": "each element's outermost atom lies at a depth of 0.0 Å for Te, 0.8 Å for Zn and 2.3 Å for Cd", "note": "The lattice lengths are the unstrained crystal's, and the bare levels the strained film's.", "hse06_gap_eV": 1.53, "r2scan_rvv10_gap_without_spin_orbit_coupling_eV": 1.36, "spin_orbit_coupling_included": true, "bare_ionisation_energy_eV": 5.43, "bare_electron_affinity_eV": 3.9}, "fit": "1 cell of CdZnTe₂(100) on 2 of GaN(110), with [010] along [001], in 28.6 Å² and 68 atoms; the film is strained by +1.5% and −0.3% in the plane and −0.2% along its normal", "values": {"valence_offset_eV": 1.3, "conduction_offset_eV": -0.18, "work_of_separation_J_per_m2": 0.99, "shortest_distance_across_A": 2.02, "interface_dipole_eV": 0.06, "alignment": "straddling (type I), with the lower conduction edge in CdZnTe₂ and the higher valence edge in CdZnTe₂"}, "standard_errors": {}, "definitions": {"valence_offset_eV": "The film's valence edge less the substrate's.", "conduction_offset_eV": "The film's conduction edge less the substrate's.", "work_of_separation_J_per_m2": "The energy to part the interface into two relaxed slabs, with the film still strained.", "shortest_distance_across_A": "The shortest distance between an atom of the substrate and one of the film.", "interface_dipole_eV": "How far joining raises the film's levels against the substrate's, from where a common vacuum level puts them."}, "search": ["the learned potential PET-MAD, with D3's dispersion, relaxed 32 placings of 2 pairs of endings, and has a work of separation of 1.03 J/m² for this one", "GaN ends, before relaxing and in one cell of its face, in GaN, GaN at 1.6 Å", "CdZnTe₂ ends, before relaxing and in one cell of its face, in ZnTe, CdTe at 2.2 Å", "CdZnTe₂'s indices are on its ordered cell's axes, and its (100) is the (110) face of its parent zincblende"], "other_endings": ["in the same DFT with CdZnTe₂ ending in CdTe, ZnTe at 2.2 Å, which ranks 0.06 J/m² behind: valence offset +1.25 eV, conduction offset −0.23 eV, dipole −0.11 eV and work of separation 0.93 J/m², with a bare ionisation energy of 5.31 eV for CdZnTe₂ and Cd–N nearest across (its joined cell's furthest atom, of Ga, moved 0.35 Å)"], "bonding": "shortest distance across 2.02 Å (Zn–N, the film's atom first); contacts within 1.17 times their covalent radii and 0.7 Å of both atoms' shortest: Zn–N 3.5 per nm² at 2.02 Å, Te–Ga 3.5 per nm² at 2.60 Å", "structure": {"cell_A": [[0.0, 4.497, 0.0], [-6.359, 0.0, 0.0], [0.0, 0.0, 53.76]], "symbols": "Ga N Ga N Ga N Ga N Ga N Ga N Ga N Ga N Ga N Ga N Ga N Ga N Ga N Ga N Ga N Ga N Ga N Ga N Ga N Ga N Ga N Ga N Ga N Ga N Cd Te Zn Te Cd Te Zn Te Cd Te Zn Te Cd Te Zn Te Cd Te Zn Te", "substrate_atoms": 48, "positions_from_the_learned_potential_A": [[-1.59, 2.47, 7.33], [-6.36, 3.36, 7.11], [-3.18, 0.02, 8.66], [-1.59, 1.12, 8.7], [-1.59, 2.26, 10.31], [-3.18, 3.38, 10.29], [-3.18, 0.0, 11.88], [-1.59, 1.12, 11.88], [-1.59, 2.25, 13.47], [-3.18, 3.37, 13.47], [-0.0, 0.0, 15.06], [-1.59, 1.12, 15.06], [-1.59, 2.25, 16.65], [-0.0, 3.37, 16.65], [-3.18, 0.0, 18.24], [-1.59, 1.12, 18.24], [-1.59, 2.25, 19.82], [-3.18, 3.36, 19.82], [-3.18, 0.01, 21.37], [-1.59, 1.12, 21.4], [-1.58, 2.25, 23.01], [-3.19, 3.35, 22.98], [-3.14, 0.2, 24.32], [-1.6, 1.14, 24.55], [-4.77, 2.47, 7.33], [-3.18, 3.36, 7.11], [-6.36, 0.02, 8.66], [-4.77, 1.12, 8.7], [-4.77, 2.26, 10.31], [-6.36, 3.38, 10.29], [0.0, 0.0, 11.88], [-4.77, 1.12, 11.88], [-4.77, 2.25, 13.47], [0.0, 3.37, 13.47], [-3.18, 0.0, 15.06], [-4.77, 1.12, 15.06], [-4.77, 2.25, 16.65], [-3.18, 3.37, 16.65], [0.0, 0.0, 18.24], [-4.77, 1.12, 18.24], [-4.77, 2.25, 19.83], [-6.36, 3.37, 19.83], [-0.0, 0.0, 21.41], [-4.77, 1.13, 21.44], [-4.78, 2.26, 23.04], [-6.36, 3.37, 23.0], [-0.07, 0.05, 24.53], [-4.76, 1.08, 24.62], [-2.11, 3.61, 45.95], [-3.54, 1.36, 46.65], [-4.79, 1.36, 44.36], [-6.25, 3.61, 44.31], [-1.66, 3.6, 42.11], [-3.36, 1.36, 42.1], [-4.83, 1.36, 39.89], [-6.27, 3.61, 39.89], [-1.66, 3.6, 37.68], [-3.36, 1.36, 37.68], [-4.83, 1.36, 35.47], [-6.27, 3.61, 35.47], [-1.66, 3.6, 33.26], [-3.36, 1.36, 33.26], [-4.82, 1.37, 31.02], [-6.25, 3.62, 31.09], [-1.76, 3.62, 29.01], [-3.36, 1.38, 28.81], [-4.85, 1.48, 26.58], [-6.21, 3.63, 26.95]], "relaxed_positions_A": [[-1.59, 2.47, 7.33], [-6.36, 3.36, 7.11], [-3.18, 0.02, 8.66], [-1.59, 1.12, 8.7], [-1.59, 2.26, 10.31], [-3.18, 3.38, 10.29], [-3.18, 0.0, 11.88], [-1.59, 1.12, 11.88], [-1.59, 2.25, 13.47], [-3.18, 3.37, 13.47], [0.0, 0.0, 15.06], [-1.59, 1.12, 15.06], [-1.59, 2.25, 16.65], [0.0, 3.37, 16.65], [-3.18, 0.0, 18.24], [-1.59, 1.12, 18.24], [-1.59, 2.25, 19.82], [-3.18, 3.37, 19.82], [-3.18, 0.01, 21.38], [-1.59, 1.13, 21.39], [-1.58, 2.25, 23.01], [-3.19, 3.35, 22.98], [-3.14, 0.19, 24.33], [-1.6, 1.14, 24.55], [-4.77, 2.47, 7.33], [-3.18, 3.36, 7.11], [-6.36, 0.02, 8.66], [-4.77, 1.12, 8.7], [-4.77, 2.26, 10.31], [-6.36, 3.38, 10.29], [0.0, 0.0, 11.88], [-4.77, 1.12, 11.88], [-4.77, 2.25, 13.47], [0.0, 3.37, 13.47], [-3.18, 0.0, 15.06], [-4.77, 1.12, 15.06], [-4.77, 2.25, 16.65], [-3.18, 3.37, 16.65], [0.0, 0.0, 18.24], [-4.77, 1.12, 18.24], [-4.77, 2.24, 19.84], [-6.36, 3.37, 19.82], [-0.0, 0.0, 21.41], [-4.77, 1.13, 21.43], [-4.78, 2.26, 23.05], [-6.36, 3.37, 23.0], [-0.07, 0.06, 24.54], [-4.76, 1.08, 24.62], [-2.11, 3.63, 45.97], [-3.54, 1.38, 46.68], [-4.79, 1.37, 44.38], [-6.25, 3.62, 44.33], [-1.65, 3.61, 42.13], [-3.35, 1.37, 42.13], [-4.83, 1.37, 39.91], [-6.27, 3.62, 39.91], [-1.65, 3.61, 37.7], [-3.35, 1.37, 37.7], [-4.83, 1.37, 35.49], [-6.27, 3.62, 35.49], [-1.65, 3.61, 33.28], [-3.35, 1.37, 33.28], [-4.82, 1.37, 31.04], [-6.25, 3.62, 31.11], [-1.75, 3.63, 29.02], [-3.35, 1.38, 28.82], [-4.85, 1.44, 26.6], [-6.22, 3.61, 26.95]], "largest_force_eV_per_A": 0.049}, "run_times": ["structure search with the learned potential PET-MAD and D3 (68 atoms): 155 s on 16 vCPUs (Intel Xeon).", "r²SCAN+rVV10 potentials and edges of a bulk crystal in our DFT code, 2 runs (2 to 4 atoms): 5 to 6 s each on 16 vCPUs (AMD EPYC).", "HSE06 band edges of a bulk crystal in our DFT code, 2 runs (2 to 4 atoms): 4 to 8 s each on 16 vCPUs (AMD EPYC).", "r²SCAN+rVV10 relaxation of a slab in our DFT code, 5 runs (20 to 68 atoms): 30 to 159 s each on 16 vCPUs (AMD EPYC, Intel Xeon).", "r²SCAN+rVV10 single point of a slab in our DFT code, 5 runs (20 to 68 atoms): 15 to 107 s each on 16 vCPUs (AMD EPYC, Intel Xeon)."]}